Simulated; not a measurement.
{"formula": "Sc2AgS", "space_group": "Cmcm", "property": "Bader charges", "method": {"name": "r²SCAN, with Bader's analysis of the density", "program": "our DFT code", "known_error": "In our tests on over 100 crystals, our DFT code's and VASP's mean charges of an element differed by 0.01 e in the median, and by about 0.3 e at most, in perchlorates, where our DFT code's match a calculation with all the electrons."}, "notes": ["Sites are numbered by element in the order of the structure's list, and are given only where an element's atoms differ by 0.05 e or more.", "A Bader charge is not an oxidation state: in a salt it's usually smaller, and in an alloy it also counts how the atoms share the space.", "Our own script averages the atoms' charges, and gives any maximum of the density on a bond between two like atoms of a non-metal or metalloid to those atoms.", "Electrons between the atoms, as in an electride, count as an atom's unless the density has a maximum there."], "structure": {"cell": {"a": 3.692, "b": 21.669, "c": 3.863}, "sites": [["Sc", "4c", 0, 0.0768, 0.25], ["Sc", "4c", 0, 0.3119, 0.25], ["Ag", "4c", 0, 0.4551, 0.25], ["S", "4c", 0, 0.1938, 0.25]], "relaxed_in": "r²SCAN", "starting_structure": "a guess, made by putting other elements into a known structure and scaling its cell"}, "values": {"mean_charges_e": {"Sc": 1.59, "Ag": -1.53, "S": -1.64}, "charges_of_unlike_sites_e": {"Sc1": 1.56, "Sc2": 1.61}, "mean_basin_volumes_Å3": {"Sc": 11.8, "Ag": 28.0, "S": 25.7}}, "ground_state": {"method": "r²SCAN", "program": "our DFT code", "energy_above_hull_meV_per_atom": 45, "magnetic_order": "none"}, "run_times": {"this_property": ["Our DFT code, r²SCAN single point with Bader charges (8 atoms, 640 k-points): 17 s on 4 vCPUs (AMD EPYC)."]}}